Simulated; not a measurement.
{"material": "P6/mmm HfB₂(10-11) on Fm-3m PbSe(110)", "family": "metals on semiconductors and insulators", "design": {"substrate": "PbSe", "film": "HfB2", "fit": 1}, "method": "One abrupt interface between two stoichiometric slabs in vacuum, at 0 K, with the film strained to the substrate. Indices are on the axes of each space group's standard setting. Each crystal was relaxed beforehand in r²SCAN+rVV10 in VASP. The learned potential PET-MAD ranked its faces and endings, and with D3 chose the arrangement, and but for magnetic metals and some other magnets set the film's thinning and inner displacements and each slab's far face, which DFT holds as they are. r²SCAN+rVV10 in our DFT code (PAW, 480 eV, dipole correction) relaxed up to 6 Å on each side of the interface, and the same atoms of each slab alone, for up to three pairs of endings. The values are those of the pair with the highest work of separation less the cost of its two cuts, which is the potential's less what the bare slabs gain in DFT. Band edges are those of the unstrained bulk crystals in HSE06, plus any spin–orbit shift, lined up by the atoms' potentials in each slab's middle, and followed to the interface along any field there. The spin–orbit shifts of PbSe are HSE06's own, on that build. They're how far the whole zone's edges move, against the mean potential, when the coupling is turned on.", "check_against_measurements": {"summary": "The barriers were compared with published measurements on 249 pairs, whatever face was measured and with a pair's two barriers related by its measured gap, and were 0.45 eV off for electrons and 0.53 for holes (root mean square), with the largest misses on wide gaps. Their differences between two substrates under one metal beat predicting none, though for electrons only narrowly without the gaps of over 5 eV, but those between two metals on one substrate didn't: they were 0.44 eV off against 0.38, though 70% of those measured at 0.2 eV or more had the right sign. The works were compared with those of 62 pairs, mostly from liquid drops on ceramics or glass and then raised by 28% (the median by which the solid metals' calculated surface energies exceed their liquids' measured surface tensions), and were 0.76 J/m² too high on average, most of all on nitrides, SiC and diamond, and their differences were worse than predicting none (1.04 against 0.54 J/m²). The dipole is unchecked. Where two metals' barriers were calculated to differ by 0.65 eV or more, the measured difference was typically a third of that, so a ranking of metals is the calculation's, and may not hold in real contacts. The 25 electron barriers that were calculated at 0.6 eV or less, with 1.5 eV or more for holes, were 0.5 eV too low on average. About a fifth of the library was added after this comparison: most of its magnets, ordered alloys and semimetals, every crystal of over 24 atoms, and those with Pr, Nd or a noble gas. Eleven electron barriers with those metals, seven of them Cr's, were then 0.77 eV off, or 0.43 without Cr on BN, which was 2.2 eV too low. Three more were stopped unfinished.", "properties": {"electron barrier": {"bar": "missed, with an error in a change of substrate of 0.63 eV, against a bar of 0.40 and 1.31 for predicting no change", "least_change_taken_as_resolved": "0.65 eV"}, "hole barrier": {"bar": "missed, with an error in a change of substrate of 0.80 eV, against a bar of 0.40 and 1.71 for predicting no change", "least_change_taken_as_resolved": "0.8 eV"}}, "failed": {"a barrier's change between two metals on one substrate": "an error of 0.44 eV, against a bar of 0.40 and 0.38 for predicting no change", "work of separation": "an error in a change of 1.04 J/m², against a bar of 0.45 and 0.54 for predicting no change"}}, "known_limit": "Against measurements of liquid metals on crystals with a gap, this method's works of separation did worse than predicting no change. They are those of ideal, clean faces, and can be many times the measured ones, above all on diamond, SiC and nitrides. Our DFT code often warns that a k-mesh, which is shifted off Γ, lacks the crystal's symmetry. For 107 bulk crystals with that warning, the HSE06 gaps were within 0.1 eV of VASP's. Its effect on the slabs is untested.", "warnings": ["Nothing tests how far the two crystals would react in time, or whether this interface could be grown. Other faces, endings or oxygen contents can give very different values."], "caution": "Some of these results are doubtful; see the notes after them.", "substrate": {"formula": "PbSe", "space_group": "Fm-3m", "lattice_lengths_A": [6.145, 6.145, 6.145], "face": "(110)", "cells_in_the_ending": 1, "outer_planes_before_relaxing": "PbSe, PbSe at 2.2 Å", "on_the_relaxed_bare_face": "each element's outermost atom lies at a depth of 0.0 Å for Se and 0.1 Å for Pb", "hse06_gap_eV": 0.15, "r2scan_rvv10_gap_without_spin_orbit_coupling_eV": 0.57, "spin_orbit_coupling_included": true, "bare_ionisation_energy_eV": 4.69, "bare_electron_affinity_eV": 4.53}, "film": {"formula": "HfB2", "space_group": "P6/mmm", "lattice_lengths_A": [3.133, 3.133, 3.475], "face": "(10-11)", "cells_in_the_ending": 1, "outer_planes_before_relaxing": "B, Hf at 0.4 Å, B at 0.7 Å, B at 2.1 Å", "on_the_relaxed_bare_face": "each element's outermost atom lies at a depth of 0.0 Å for B and 0.2 Å for Hf", "note": "The lattice lengths are the unstrained crystal's, and the bare levels the strained film's.", "bare_work_function_eV": 4.33}, "fit": "4 cells of HfB₂(10-11) on 2 of PbSe(110), with [1-210] along [001], in 53.4 Å² and 116 atoms; the film is strained by −1.5% and −1.9% in the plane and +0.4% along its normal", "values": {"electron_barrier_eV": null, "hole_barrier_eV": null, "work_of_separation_J_per_m2": 1.66, "shortest_distance_across_A": 2.04, "interface_dipole_eV": null}, "standard_errors": {"electron_barrier_eV": null, "hole_barrier_eV": null, "interface_dipole_eV": null}, "definitions": {"electron_barrier_eV": "The substrate's conduction edge less the Fermi level.", "hole_barrier_eV": "The Fermi level less the substrate's valence edge.", "work_of_separation_J_per_m2": "The energy to part the interface into two relaxed slabs, with the film still strained.", "shortest_distance_across_A": "The shortest distance between an atom of the substrate and one of the film.", "interface_dipole_eV": "How far joining raises the film's levels against the substrate's, from where a common vacuum level puts them.", "standard_errors": "Rough allowances for tied endings, a field in a slab, charge in r²SCAN's bands or a semimetal's gap on the k-mesh. They aren't statistical, and leave out the method's own error."}, "search": ["the learned potential PET-MAD, with D3's dispersion, relaxed 32 placings, and has a work of separation of 1.90 J/m² for this one", "PbSe ends, before relaxing and in one cell of its face, in PbSe, PbSe at 2.2 Å", "HfB₂ ends, before relaxing and in one cell of its face, in B, Hf at 0.4 Å, B at 0.7 Å, B at 2.1 Å"], "other_endings": [], "bonding": "shortest distance across 2.04 Å (B–Se, the film's atom first); contacts within 1.17 times their covalent radii and 0.7 Å of both atoms' shortest: B–Se 3.7 per nm² at 2.04–2.07 Å, B–Pb 3.7 per nm² at 2.46–2.47 Å, Hf–Se 3.7 per nm² at 2.74–2.76 Å", "structure": {"cell_A": [[0.0, 6.145, 0.0], [-8.69, 0.0, 0.0], [0.0, 0.0, 50.4]], "symbols": "Pb Se Pb Se Pb Se Pb Se Pb Se Pb Se Pb Se Pb Se Pb Se Pb Se Pb Se Pb Se Pb Se Pb Se Pb Se Pb Se Pb Se Pb Se Pb Se Pb Se Pb Se Pb Se B Hf B B Hf B B Hf B B Hf B B Hf B B Hf B B Hf B B Hf B B Hf B B Hf B B Hf B B Hf B B Hf B B Hf B B Hf B B Hf B B Hf B B Hf B B Hf B B Hf B B Hf B B Hf B B Hf B B Hf B", "substrate_atoms": 44, "positions_from_the_learned_potential_A": [[-4.34, 0.2, 7.54], [-4.35, 2.99, 7.5], [-2.18, 3.08, 9.45], [-2.17, 6.14, 9.47], [-4.34, 0.03, 11.85], [-4.34, 3.04, 11.86], [-2.17, 3.07, 13.94], [-2.17, 0.0, 13.94], [-4.35, 0.0, 16.11], [-4.35, 3.07, 16.11], [-2.17, 3.07, 18.28], [-2.17, 0.0, 18.28], [-4.35, 0.0, 20.45], [-4.35, 3.07, 20.45], [-2.17, 3.07, 22.63], [-2.17, 0.0, 22.63], [-4.31, 0.0, 24.98], [-4.33, 3.08, 24.99], [-2.21, 3.17, 27.01], [-2.15, 6.05, 26.99], [-4.51, 3.44, 29.39], [-4.65, 0.37, 29.89], [-8.69, 0.2, 7.54], [-0.0, 2.99, 7.5], [-6.52, 3.08, 9.45], [-6.52, 6.14, 9.47], [-8.69, 0.03, 11.85], [-8.69, 3.04, 11.86], [-6.52, 3.07, 13.94], [-6.52, 0.0, 13.94], [0.0, 0.0, 16.11], [0.0, 3.07, 16.11], [-6.52, 3.07, 18.28], [-6.52, 0.0, 18.28], [0.0, 0.0, 20.45], [0.0, 3.07, 20.45], [-6.52, 3.07, 22.63], [-6.52, 0.0, 22.63], [-0.04, 6.13, 24.95], [-0.02, 3.06, 24.82], [-6.6, 2.91, 26.83], [-6.52, 0.1, 26.92], [-8.41, 4.87, 29.25], [-0.34, 1.86, 29.88], [-7.82, 1.87, 42.9], [-5.99, 0.34, 42.63], [-8.43, 0.34, 42.4], [-0.87, 0.34, 40.86], [-7.68, 1.87, 40.48], [-5.79, 0.34, 40.18], [-6.88, 0.34, 38.72], [-0.64, 0.34, 38.37], [-7.43, 1.87, 38.02], [-8.53, 1.87, 36.59], [-6.62, 0.34, 36.24], [-0.38, 0.34, 35.89], [-5.82, 1.87, 34.45], [-8.28, 1.87, 34.11], [-6.37, 0.34, 33.75], [-7.45, 0.34, 32.29], [-5.58, 1.88, 31.98], [-7.97, 1.87, 31.66], [-3.47, 3.41, 42.9], [-1.64, 1.87, 42.63], [-4.09, 1.87, 42.4], [-5.22, 1.87, 40.86], [-3.33, 3.41, 40.48], [-1.44, 1.87, 40.18], [-2.54, 1.87, 38.72], [-4.99, 1.87, 38.37], [-3.08, 3.41, 38.02], [-4.18, 3.41, 36.59], [-2.28, 1.87, 36.24], [-4.72, 1.87, 35.89], [-1.48, 3.41, 34.45], [-3.93, 3.41, 34.11], [-2.03, 1.87, 33.75], [-3.1, 1.88, 32.29], [-1.25, 3.42, 31.97], [-3.66, 3.41, 31.68], [-7.82, 4.94, 42.9], [-5.99, 3.41, 42.63], [-8.43, 3.41, 42.4], [-0.87, 3.41, 40.86], [-7.68, 4.94, 40.48], [-5.79, 3.41, 40.18], [-6.88, 3.41, 38.72], [-0.64, 3.41, 38.37], [-7.43, 4.94, 38.02], [-8.53, 4.94, 36.59], [-6.62, 3.41, 36.24], [-0.38, 3.41, 35.88], [-5.82, 4.94, 34.45], [-8.27, 4.95, 34.12], [-6.38, 3.4, 33.75], [-7.46, 3.41, 32.29], [-5.61, 4.93, 31.95], [-8.03, 4.95, 31.69], [-3.47, 0.34, 42.9], [-1.64, 4.95, 42.63], [-4.09, 4.94, 42.4], [-5.22, 4.94, 40.86], [-3.33, 0.34, 40.48], [-1.44, 4.94, 40.18], [-2.54, 4.94, 38.72], [-4.99, 4.95, 38.37], [-3.08, 0.34, 38.02], [-4.18, 0.34, 36.59], [-2.28, 4.95, 36.24], [-4.72, 4.95, 35.88], [-1.47, 0.34, 34.45], [-3.93, 0.34, 34.11], [-2.03, 4.95, 33.75], [-3.1, 4.95, 32.27], [-1.23, 0.32, 31.98], [-3.62, 0.34, 31.66]], "relaxed_positions_A": [[-4.34, 0.2, 7.54], [-4.35, 2.99, 7.5], [-2.18, 3.08, 9.45], [-2.17, 6.14, 9.47], [-4.34, 0.03, 11.85], [-4.34, 3.04, 11.86], [-2.17, 3.07, 13.94], [-2.17, 0.0, 13.94], [-4.35, 0.0, 16.11], [-4.35, 3.07, 16.11], [-2.17, 3.07, 18.28], [-2.17, 0.0, 18.28], [-4.35, 0.0, 20.45], [-4.35, 3.07, 20.45], [-2.17, 3.07, 22.63], [-2.17, 0.0, 22.63], [-4.26, -0.05, 24.96], [-4.32, 3.05, 24.98], [-2.16, 3.12, 26.98], [-2.1, 6.0, 27.02], [-4.48, 3.5, 29.36], [-4.66, 0.4, 29.9], [-8.69, 0.2, 7.54], [-0.0, 2.99, 7.5], [-6.52, 3.08, 9.45], [-6.52, 6.14, 9.47], [-8.69, 0.03, 11.85], [-8.69, 3.04, 11.86], [-6.52, 3.07, 13.94], [-6.52, 0.0, 13.94], [0.0, 0.0, 16.11], [0.0, 3.07, 16.11], [-6.52, 3.07, 18.28], [-6.52, 0.0, 18.28], [0.0, 0.0, 20.45], [0.0, 3.07, 20.45], [-6.52, 3.07, 22.63], [-6.52, 0.0, 22.63], [-0.02, 6.09, 24.93], [-0.04, 3.03, 24.81], [-6.57, 2.84, 26.81], [-6.48, 0.02, 26.91], [-8.13, 4.8, 29.24], [-0.36, 1.86, 29.89], [-7.83, 1.89, 42.93], [-6.0, 0.36, 42.66], [-8.44, 0.36, 42.42], [-0.89, 0.36, 40.89], [-7.69, 1.89, 40.51], [-5.8, 0.36, 40.21], [-6.9, 0.36, 38.75], [-0.66, 0.36, 38.4], [-7.44, 1.89, 38.05], [-8.54, 1.89, 36.62], [-6.64, 0.36, 36.25], [-0.41, 0.36, 35.91], [-5.85, 1.9, 34.45], [-8.31, 1.89, 34.11], [-6.41, 0.36, 33.75], [-7.5, 0.36, 32.3], [-5.61, 1.9, 31.99], [-7.99, 1.89, 31.67], [-3.49, 3.43, 42.93], [-1.66, 1.9, 42.66], [-4.1, 1.89, 42.42], [-5.23, 1.89, 40.89], [-3.34, 3.43, 40.51], [-1.45, 1.89, 40.21], [-2.55, 1.89, 38.75], [-5.0, 1.9, 38.4], [-3.1, 3.43, 38.05], [-4.2, 3.43, 36.62], [-2.3, 1.9, 36.26], [-4.75, 1.89, 35.91], [-1.5, 3.43, 34.44], [-3.96, 3.43, 34.12], [-2.06, 1.89, 33.75], [-3.15, 1.9, 32.3], [-1.27, 3.43, 31.97], [-3.69, 3.43, 31.69], [-7.83, 4.97, 42.93], [-6.0, 3.43, 42.66], [-8.44, 3.43, 42.42], [-0.89, 3.43, 40.89], [-7.69, 4.97, 40.51], [-5.8, 3.43, 40.21], [-6.9, 3.43, 38.75], [-0.66, 3.43, 38.4], [-7.44, 4.97, 38.05], [-8.54, 4.97, 36.62], [-6.64, 3.43, 36.25], [-0.41, 3.43, 35.91], [-5.85, 4.97, 34.44], [-8.3, 4.97, 34.13], [-6.41, 3.43, 33.75], [-7.49, 3.43, 32.29], [-5.65, 4.97, 31.95], [-8.07, 4.97, 31.7], [-3.49, 0.36, 42.93], [-1.66, 4.97, 42.66], [-4.1, 4.97, 42.42], [-5.23, 4.97, 40.89], [-3.34, 0.36, 40.51], [-1.45, 4.97, 40.21], [-2.55, 4.97, 38.75], [-5.0, 4.97, 38.4], [-3.1, 0.36, 38.05], [-4.2, 0.36, 36.62], [-2.3, 4.97, 36.26], [-4.75, 4.97, 35.91], [-1.5, 0.36, 34.45], [-3.96, 0.36, 34.11], [-2.07, 4.97, 33.76], [-3.14, 4.97, 32.28], [-1.26, 0.35, 31.99], [-3.64, 0.36, 31.66]], "largest_force_eV_per_A": 0.032}, "notes_on_the_results": {"warnings": ["Spin–orbit coupling may close or invert PbSe's gap, so its edges may be out by a few tenths of an eV.", "The joined cell has rearranged, moving an atom of Se in PbSe by 2.8 Å, and another search could end elsewhere.", "The crystals have begun to react or mix, and the values include that. These atoms have lost at least half of their shortest bonds to their own crystal, and are bonded to the other: 1 Pb of PbSe (from Se to B).", "The comparison with measurements had no search of the whole zone, and took every spin–orbit shift from r²SCAN, so it doesn't test how the edges of PbSe are found here."], "why_null": "Values of electron_barrier_eV, hole_barrier_eV and interface_dipole_eV that aren't known to be sound are left out."}, "run_times": ["structure search with the learned potential PET-MAD and D3 (116 atoms): 200 s on 16 vCPUs (AMD EPYC).", "r²SCAN+rVV10 potentials and edges of a bulk crystal in our DFT code (2 atoms): 4 s on 16 vCPUs (AMD EPYC).", "HSE06 band edges of a bulk crystal in our DFT code (2 atoms): 6 s on 16 vCPUs (AMD EPYC).", "r²SCAN+rVV10 relaxation of a slab in our DFT code, 3 runs (44 to 116 atoms): 66 to 401 s each on 16 vCPUs (Intel Xeon).", "r²SCAN+rVV10 single point of a slab in our DFT code, 3 runs (44 to 116 atoms): 49 to 447 s each on 16 vCPUs (AMD EPYC, Intel Xeon).", "HSE06 band edges of PbSe, at listed points and over the zone, in our DFT code (2 atoms): 9 s on 16 vCPUs (Intel Xeon).", "HSE06 band edges of PbSe over the zone, without and with spin–orbit coupling, each started from r²SCAN, in our DFT code (2 atoms): 41 s on 16 vCPUs (Intel Xeon)."]}